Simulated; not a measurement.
{"film": "amorphous In–Zn oxide (In:Zn = 2:1)", "defect": "one H in an oxygen vacancy", "series": "Single H atoms in oxygen vacancies in amorphous In–Zn oxide (In:Zn = 2:1), from site to site", "method": "Plane-wave PAW DFT in our DFT code, at the one k-point (¼, ¼, ¼) and at the film's own fixed lattice. r²SCAN found the structures, with the middle of a smooth cutoff at 330 eV in the searches and then at 540 eV. HSE06, DD-PBE0 and HISS are single points at those structures, at 510 eV. DD-PBE0 has 1/ε∞ = 0.246 of exact exchange, by the film's calculated ε∞, and HISS is a double range-separated hybrid. An even number of electrons was relaxed without spin, and then tested for a lower magnetic state in r²SCAN, but in the hybrids only at saddles with a narrow gap. \"HSE06, relaxed\" is no single point, but has each structure converged again in HSE06. At each charge DFT relaxed starting structures about the site, and for a full shell that stayed there a learned potential proposed more. The lowest form at the site was taken, which needn't be the lowest in the cell. Where hops were searched, it then settled, step by step, into any lower minimum that it reaches with its electrons kept, either over less than 0.2 eV or, if that minimum is no hop away, by a way no higher than its lowest hop. Values are for the settled form unless they say otherwise. Only forms with the H on metal were searched, and a hydroxyl beside trapped electrons may lie lower. Further electrons count as the defect's if a metal within 4.2 Å of the H has a good share of them, so their trap may be a new bond beside it. Some starts at −1 moved metals or an O by 1 to 3 Å to make room for one, and how fast such a form arises is unknown. The learned potential followed up only the first round of those starts, and only where that gave a new or lower form. A hop moves an O or H by over 1.5 Å to another site, or changes what an H is bonded to. It keeps any trapped electrons at every minimum and saddle on its way, and in r²SCAN has a barrier back of at least 0.15 eV. Its barrier is r²SCAN's highest saddle over the start, with no zero-point energy or correction for images. Where it has several, those within 0.1 eV of that one were tested too, and some lower ones, as where its prefactor is large. Its rate adds the waiting time over any of them that lengthens the wait by a quarter or more in some method. An untested one may still be the slowest. A rate is along that one way, and counts no time in any minimum but the start. A hop's end may fall further. A single hop may be undone, so these aren't the activation energies of diffusion. Climbing-image nudged elastic bands (NEBs) ran towards the likeliest neighbouring minima. A saddle was sought at each hump, and any that converged was relaxed down both sides, until saddles, or NEBs with no hump, joined the two ends, or a few rounds had run. The lowest hops found are given, with each sort of end in turn. Rates are from harmonic transition-state theory with quantum modes and no thermal expansion, times Skodje and Truhlar's tunnelling factor for a parabolic barrier. A prefactor is one saddle's rate divided by exp(−barrier/kT), so it includes the zero-point energy, which the barrier leaves out. Every method's rate has r²SCAN's prefactor, in which any other mode within 15 cm⁻¹ of zero counts as 15. The modes are the whole cell's, at the lower cutoff. Structures and charges are r²SCAN's. In, Ga and Zn count as bonded to O within 2.65, 2.35 and 2.5 Å, and to H within 2.45, 2.2 and 2.25. A bond to O is broken or made if it passes that by 0.15 Å on both sides. Coordinates are in Å from the O, the vacant site, the H or the middle of two H.", "film's_making": "The film is modelled by 8 cubic, periodic and stoichiometric cells of 168 atoms, with no surface and no hydrogen of their own. A learned potential cooled each from a melt, at 30 K/ps from 1,900 to 700 K, at no pressure. Most compositions were cooled more slowly, but those like this one then tend to crystallise. r²SCAN relaxed the cells to zero pressure, though a cube keeps a shear stress of about 1 GPa, and aged them: it put a vacancy (neutral, and +2) or a proton at each O, or a hydride beside each metal atom, relaxed, undid that and relaxed again, and kept any form that was over 0.04 eV lower with no O–O or metal–metal bond. A wider search can still find lower ones. A sputtered or ALD film isn't made so, and its structure may differ.", "known_errors": "At 34 sites r²SCAN's search was repeated with twice the effort and another seed. Of their 50 lowest barriers, 37 stayed within 0.05 eV. The rest moved by a median of 24%, and three several-fold, mostly as the defect began in another form. At the full cutoff and with opposite finite differences, 12 hops' r²SCAN prefactors moved by 0.08 of a decade (root mean square; 20%), but the harmonic approximation itself wasn't tested. Converged again in cells eight times as large, in r²SCAN at the lower cutoff, 61 barriers moved by 0.10 eV (root mean square; 12% of their mean), and most where the defect rearranges the film widely. Nine more had saddles whose filled level lay over r²SCAN's conduction edge or within 0.3 eV of it, and at least four of those ionised. Even with their electrons kept at the defect, the nine fell by 25% on average (17% in HSE06 at those structures), and two by over 75%. At the same structures, 31 r²SCAN barriers differed in VASP by 0.05 eV (root mean square; 6%). Against the RPA at the same structures, 36 barriers of defects with H were on average 12% lower in r²SCAN, and 7 to 8% in HSE06 and DD-PBE0, while HISS's scattered by 12%. For 24 of bare vacancies, the root mean square difference was 5% in HSE06 and DD-PBE0, 10% in r²SCAN and 14% in HISS.", "lab_check": "We found no measured barrier or rate that is known to be this defect's, so these values are unchecked. Models of films' anneals and transistors' drift that were built on like calculations have missed their tests against measurements.", "cell": {"atoms": "In48 Zn24 O96", "side_Å": 13.02, "film's_density_g/cm³": 6.48}, "site": "cell 4, site 144 (In3Zn), an O that was chosen at random, apart from its cell's others", "charges": [{"charge": "+1", "start": {"vacant_O_site_in_the_perfect_film": {"its_metals_(and_how_many_O_each_has)": "Zn at 1.98 Å (4 O), In at 2.12 Å (6 O), In at 2.12 Å (5 O), In at 2.59 Å (6 O)", "Bader_charge_e": -1.29, "electron's_potential_energy_over_the_mean_at_O_eV": 0.22}, "hydrogen_is": "H on metal", "hydrogen": [{"nearest_O_Å": 2.599, "its_metals": "Zn at 1.93 Å (3 O), In at 1.97 Å (5 O), In at 2.04 Å (5 O)", "Bader_charge_e": -0.49}]}, "search": "48 relaxations at neighbouring places, 21 NEBs and 25 saddles", "ionising": "It can give electrons to the conduction band, as it becomes a hydroxyl. In r²SCAN the lowest such way found has its top 1.53 eV over the start. That is only an upper bound, and has no rate, since the band lies well over its true edge at this k-point.", "hops": [{"hop": "H moves among the metals", "saddles_on_the_way": 3, "H_moves_Å": [3.18], "film's_change": {"furthest_move": "O by 1.58 Å", "move_over_0.5_Å": "4 O and 1 Zn", "bonds_broken": "3 In–O and 1 Zn–O", "bonds_made": "1 In–O and 3 Zn–O"}, "saddle": {"its_unstable_mode_moves_most": "H", "hydrogen": [{"nearest_O_Å": 2.568, "its_metals": "In at 1.91 Å (5 O)", "Bader_charge_e": -0.47}], "atoms_within_3.5_Å_of_the_moving_H_xyz": "H 0.00 0.00 0.00; In 0.30 -1.85 0.38; In 1.61 0.67 -1.77; O -1.92 1.71 0.06; Zn -0.32 2.53 0.54; In -2.07 0.35 -1.59; O -0.27 0.01 -2.63; O 1.29 -1.00 2.11; O 1.84 -1.39 -1.35; O -0.40 -3.01 -1.22; In 2.42 0.86 2.14; O 0.71 2.44 2.21", "imaginary_wavenumber_cm⁻¹": 233}, "end": {"hydrogen_is": "H on metal", "hydrogen": [{"nearest_O_Å": 2.618, "its_metals": "In at 1.83 Å (5 O), In at 1.96 Å (5 O)", "Bader_charge_e": -0.44}]}, "end_over_the_start_eV": {"r²SCAN": 0.69, "HSE06": 0.77, "DD-PBE0": 0.77, "HISS": 0.89, "HSE06, relaxed": 0.76}, "barrier_eV": {"r²SCAN": 0.99, "HSE06": 0.99, "DD-PBE0": 1.0, "HISS": 1.12, "HSE06, relaxed": 0.99}, "barrier's_range_across_methods": {"eV": 0.13, "percent_of_their_mean": 13}, "zero-point_change_eV": -0.08, "rates": {"100 °C": {"prefactor_THz": 100.0, "log10_of_the_rate_per_second": {"r²SCAN": 0.6, "HSE06": 0.6, "DD-PBE0": 0.5, "HISS": -1.2, "HSE06, relaxed": 0.6}, "range_in_decades": 1.8, "H's_rate_over_D's": 1.5}, "250 °C": {"prefactor_THz": 71.0, "log10_of_the_rate_per_second": {"r²SCAN": 4.3, "HSE06": 4.3, "DD-PBE0": 4.2, "HISS": 3.0, "HSE06, relaxed": 4.3}, "range_in_decades": 1.3, "H's_rate_over_D's": 1.4}, "400 °C": {"prefactor_THz": 61.0, "log10_of_the_rate_per_second": {"r²SCAN": 6.4, "HSE06": 6.3, "DD-PBE0": 6.3, "HISS": 5.4, "HSE06, relaxed": 6.4}, "range_in_decades": 1.0, "H's_rate_over_D's": 1.3}}}, {"hop": "H moves among the metals", "saddles_on_the_way": 2, "H_moves_Å": [3.3], "film's_change": {"furthest_move": "O by 1.49 Å", "move_over_0.5_Å": "5 O and 2 Zn", "bonds_broken": "5 In–O and 2 Zn–O", "bonds_made": "3 In–O and 2 Zn–O"}, "saddle": {"its_unstable_mode_moves_most": "H", "hydrogen": [{"nearest_O_Å": 2.175, "its_metals": "In at 1.95 Å (4 O), In at 2.01 Å (5 O)", "Bader_charge_e": -0.36}], "atoms_within_3.5_Å_of_the_moving_H_xyz": "H 0.00 0.00 0.00; In 1.91 -0.25 -0.35; In -0.26 -1.39 1.44; O -0.12 2.15 -0.30; O 0.81 -2.20 -0.31; O 1.77 -0.40 1.76; O -0.77 -0.18 -2.67; Zn -1.05 1.64 -1.99; O -2.45 -1.10 1.14; In -1.46 2.67 1.24; Zn 0.95 0.63 3.25; O 3.05 1.52 -0.59; In -0.22 -2.80 -2.02; O -0.73 -0.50 3.38", "imaginary_wavenumber_cm⁻¹": 116}, "end": {"hydrogen_is": "H on metal", "hydrogen": [{"nearest_O_Å": 2.352, "its_metals": "In at 1.86 Å (4 O), In at 2.01 Å (5 O)", "Bader_charge_e": -0.43}]}, "end_over_the_start_eV": {"r²SCAN": 0.91, "HSE06": 1.04, "DD-PBE0": 1.04, "HISS": 1.21, "HSE06, relaxed": 1.04}, "barrier_eV": {"r²SCAN": 1.65, "HSE06": 1.64, "DD-PBE0": 1.64, "HISS": 1.75, "HSE06, relaxed": 1.64}, "barrier's_range_across_methods": {"eV": 0.12, "percent_of_their_mean": 7}, "zero-point_change_eV": -0.05, "rates": {"100 °C": {"prefactor_THz": 110.0, "log10_of_the_rate_per_second": {"r²SCAN": -8.2, "HSE06": -8.1, "DD-PBE0": -8.1, "HISS": -9.6, "HSE06, relaxed": -8.1}, "range_in_decades": 1.6, "H's_rate_over_D's": 1.2}, "250 °C": {"prefactor_THz": 93.0, "log10_of_the_rate_per_second": {"r²SCAN": -1.9, "HSE06": -1.8, "DD-PBE0": -1.8, "HISS": -2.9, "HSE06, relaxed": -1.8}, "range_in_decades": 1.1, "H's_rate_over_D's": 1.1}, "400 °C": {"prefactor_THz": 86.0, "log10_of_the_rate_per_second": {"r²SCAN": 1.6, "HSE06": 1.7, "DD-PBE0": 1.7, "HISS": 0.8, "HSE06, relaxed": 1.7}, "range_in_decades": 0.9, "H's_rate_over_D's": 1.1}}}, {"hop": "from H on metal to a hydroxyl", "saddles_on_the_way": 1, "H_moves_Å": [2.61], "film's_change": {"furthest_move": "Zn by 0.68 Å", "move_over_0.5_Å": "1 Zn, 1 In and 1 O", "bonds_broken": "1 In–O", "bonds_made": "1 In–O and 1 Zn–O"}, "saddle": {"its_unstable_mode_moves_most": "H", "hydrogen": [{"nearest_O_Å": 1.435, "next_O_Å": 2.35, "between_those_O_Å": 2.78, "nearest_O's_metals": "Zn at 1.96 Å (4 O), In at 2.10 Å (5 O), In at 2.18 Å (6 O), In at 2.51 Å (5 O)", "its_metals": "Zn at 1.74 Å (3 O), In at 1.87 Å (5 O)", "Bader_charge_e": -0.08}], "atoms_within_3.5_Å_of_the_moving_H_xyz": "H 0.00 0.00 0.00; O 0.11 0.74 -1.23; Zn -0.95 0.02 1.46; In 0.78 -1.59 -0.59; O -0.48 1.96 1.20; In 0.78 2.57 -0.45; Zn -1.70 1.01 -1.93; O -1.06 -2.06 -1.74; O 2.78 -0.86 -0.07; O -2.52 -1.05 1.26; O -0.19 0.23 3.29; O 1.70 -1.43 -2.48; In 1.15 0.58 -3.14; O 2.33 2.35 0.91", "imaginary_wavenumber_cm⁻¹": 1236}, "end": {"hydrogen_is": "a hydroxyl", "hydrogen": [{"nearest_O_Å": 0.97, "next_O_Å": 2.38, "between_those_O_Å": 2.74, "nearest_O's_metals": "Zn at 2.07 Å (5 O), In at 2.13 Å (5 O), In at 2.26 Å (6 O)", "Bader_charge_e": 0.53}], "trapped_electrons": {"of_the_highest_filled_level": "In with 4 O has 16% (and gains 0.66 e), Zn with 3 O has 13% (and gains 0.36 e)", "closest_of_those_metals": "In–Zn at 2.82 Å, against 3.34 in the perfect film"}}, "end_over_the_start_eV": {"r²SCAN": 0.84, "HSE06": 0.73, "DD-PBE0": 0.75, "HISS": 0.93, "HSE06, relaxed": 0.72}, "barrier_eV": {"r²SCAN": 1.69, "HSE06": 1.76, "DD-PBE0": 1.77, "HISS": 2.01, "HSE06, relaxed": 1.75}, "barrier's_range_across_methods": {"eV": 0.31, "percent_of_their_mean": 17}, "zero-point_change_eV": -0.05, "rates": {"100 °C": {"prefactor_THz": 400.0, "log10_of_the_rate_per_second": {"r²SCAN": -8.3, "HSE06": -9.2, "DD-PBE0": -9.4, "HISS": -12.5, "HSE06, relaxed": -9.1}, "range_in_decades": 4.2, "H's_rate_over_D's": 2.9}, "250 °C": {"prefactor_THz": 170.0, "log10_of_the_rate_per_second": {"r²SCAN": -2.1, "HSE06": -2.7, "DD-PBE0": -2.9, "HISS": -5.1, "HSE06, relaxed": -2.6}, "range_in_decades": 3.0, "H's_rate_over_D's": 1.9}, "400 °C": {"prefactor_THz": 130.0, "log10_of_the_rate_per_second": {"r²SCAN": 1.4, "HSE06": 0.9, "DD-PBE0": 0.8, "HISS": -0.9, "HSE06, relaxed": 1.0}, "range_in_decades": 2.3, "H's_rate_over_D's": 1.6}}, "notes": ["At the end, in r²SCAN, the highest filled level lies over the conduction edge or within 0.3 eV of it, so in a larger cell the band may take its electrons."]}]}], "note_on_the_runs": "A run of rough relaxations has up to four, with the time of all and the steps of the longest.", "run_times": ["rough r²SCAN relaxations of a search, in our DFT code, 9 runs (168 atoms): 556 to 755 s each on 4 vCPUs (AMD EPYC).", "rough r²SCAN bands, with their saddles and descents, in our DFT code, 21 runs (168 atoms): 166 to 1,377 s each on 8 vCPUs (AMD EPYC).", "rough r²SCAN relaxations of a search, in our DFT code, 5 runs (168 atoms): 305 to 405 s each on 8 vCPUs (AMD EPYC).", "r²SCAN saddle search and single point, in our DFT code, 4 runs (168 atoms): 191 to 300 s each on 8 vCPUs (AMD EPYC).", "single points in HSE06, DD-PBE0, HISS, with the search for lower states, in our DFT code, 4 runs (168 atoms): 41 to 104 s each on one H200.", "HSE06 saddle search and single point, in our DFT code, 2 runs (168 atoms): 31 s each on one H200.", "r²SCAN relaxation and single point, in our DFT code, 3 runs (168 atoms): 153 to 187 s each on 8 vCPUs (AMD EPYC).", "single points in HSE06, DD-PBE0, HISS, with the search for lower states, in our DFT code, 2 runs (168 atoms): 44 to 51 s each on one H100.", "HSE06 relaxation and single point, in our DFT code, 2 runs (168 atoms): 27 to 28 s each on one H100.", "the whole cell's rough r²SCAN force constants, by finite differences, in our DFT code, 3 runs (168 atoms): 170 to 182 s each on one H200.", "HSE06 saddle search and single point, in our DFT code (168 atoms): 38 s on one H100.", "HSE06 relaxation and single point, in our DFT code (168 atoms): 20 s on one H200.", "the whole cell's rough r²SCAN force constants, by finite differences, in our DFT code (168 atoms): 207 s on one H100."]}